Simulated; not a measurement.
{"material": "Fm-3m Al(100) on Cmc2₁ SrBi₂Ta₂O₉(100)", "family": "metals on semiconductors and insulators", "design": {"substrate": "SrBi2Ta2O9", "film": "Al", "fit": 1}, "method": "One abrupt interface between two stoichiometric slabs in vacuum, at 0 K, with the film strained to the substrate. Indices are on the axes of each space group's standard setting. Each crystal was relaxed beforehand in r²SCAN+rVV10 in VASP. The learned potential PET-MAD ranked its faces and endings, and with D3 chose the arrangement, and but for magnetic metals and some other magnets set the film's thinning and inner displacements and each slab's far face, which DFT holds as they are. r²SCAN+rVV10 in our DFT code (PAW, 480 eV, dipole correction) relaxed up to 6 Å on each side of the interface, and the same atoms of each slab alone, for up to three pairs of endings. The values are those of the pair with the highest work of separation less the cost of its two cuts, which is the potential's less what the bare slabs gain in DFT. Band edges are those of the unstrained bulk crystals in HSE06, plus any spin–orbit shift from r²SCAN in VASP, lined up by the atoms' potentials in each slab's middle, and followed to the interface along any field there.", "check_against_measurements": {"summary": "The barriers were compared with published measurements on 249 pairs, whatever face was measured and with a pair's two barriers related by its measured gap, and were 0.45 eV off for electrons and 0.53 for holes (root mean square), with the largest misses on wide gaps. Their differences between two substrates under one metal beat predicting none, though for electrons only narrowly without the gaps of over 5 eV, but those between two metals on one substrate didn't: they were 0.44 eV off against 0.38, though 70% of those measured at 0.2 eV or more had the right sign. The works were compared with those of 62 pairs, mostly from liquid drops on ceramics or glass and then raised by 28% (the median by which the solid metals' calculated surface energies exceed their liquids' measured surface tensions), and were 0.76 J/m² too high on average, most of all on nitrides, SiC and diamond, and their differences were worse than predicting none (1.04 against 0.54 J/m²). The dipole is unchecked. Where two metals' barriers were calculated to differ by 0.65 eV or more, the measured difference was typically a third of that, so a ranking of metals is the calculation's, and may not hold in real contacts. The 25 electron barriers that were calculated at 0.6 eV or less, with 1.5 eV or more for holes, were 0.5 eV too low on average. About a fifth of the library was added after this comparison: most of its magnets, ordered alloys and semimetals, every crystal of over 24 atoms, and those with Pr, Nd or a noble gas. Eleven electron barriers with those metals, seven of them Cr's, were then 0.77 eV off, or 0.43 without Cr on BN, which was 2.2 eV too low. Three more were stopped unfinished.", "properties": {"electron barrier": {"bar": "missed, with an error in a change of substrate of 0.63 eV, against a bar of 0.40 and 1.31 for predicting no change", "least_change_taken_as_resolved": "0.65 eV"}, "hole barrier": {"bar": "missed, with an error in a change of substrate of 0.80 eV, against a bar of 0.40 and 1.71 for predicting no change", "least_change_taken_as_resolved": "0.8 eV"}}, "failed": {"a barrier's change between two metals on one substrate": "an error of 0.44 eV, against a bar of 0.40 and 0.38 for predicting no change", "work of separation": "an error in a change of 1.04 J/m², against a bar of 0.45 and 0.54 for predicting no change"}}, "warnings": ["Only those faces of SrBi₂Ta₂O₉ that have small cells were tried, so it may have one of lower energy.", "Nothing tests whether the two crystals would react, or whether this interface could be grown. Other faces, endings or oxygen contents can give very different values."], "caution": "Some of these results are doubtful; see the notes after them.", "substrate": {"formula": "SrBi2Ta2O9", "space_group": "Cmc2_1", "lattice_lengths_A": [24.755, 5.533, 5.518], "face": "(100)", "cells_in_the_ending": 1, "outer_planes_before_relaxing": "O₂, Bi₂ at 1.3 Å, O₂ at 2.3 Å", "hse06_gap_eV": 3.74, "r2scan_rvv10_gap_without_spin_orbit_coupling_eV": 2.9, "spin_orbit_coupling_included": true, "bare_ionisation_energy_eV": 8.6, "bare_electron_affinity_eV": 4.87}, "film": {"formula": "Al", "space_group": "Fm-3m", "lattice_lengths_A": [3.978, 3.978, 3.978], "face": "(100)", "cells_in_the_ending": 1, "outer_planes_before_relaxing": "Al, Al at 2.0 Å", "note": "The lattice lengths are the unstrained crystal's, and the bare levels the strained film's.", "bare_work_function_eV": 4.29}, "fit": "4 cells of Al(100) on 1 of SrBi₂Ta₂O₉(100), with [01-1] along [001], in 30.5 Å² and 80 atoms; the film is strained by −1.6% and −1.9% in the plane and +2.2% along its normal", "values": {"electron_barrier_eV": 0.11, "hole_barrier_eV": 3.62, "work_of_separation_J_per_m2": 2.57, "shortest_distance_across_A": 1.8, "interface_dipole_eV": -0.69}, "standard_errors": {"electron_barrier_eV": 0.2, "hole_barrier_eV": 0.2, "interface_dipole_eV": 0.2}, "definitions": {"electron_barrier_eV": "The substrate's conduction edge less the Fermi level.", "hole_barrier_eV": "The Fermi level less the substrate's valence edge.", "work_of_separation_J_per_m2": "The energy to part the interface into two relaxed slabs, with the film still strained.", "shortest_distance_across_A": "The shortest distance between an atom of the substrate and one of the film.", "interface_dipole_eV": "How far joining raises the film's levels against the substrate's, from where a common vacuum level puts them.", "standard_errors": "Rough allowances for tied endings, a field in a slab, charge in r²SCAN's bands or a semimetal's gap on the k-mesh. They aren't statistical, and leave out the method's own error."}, "search": ["the learned potential PET-MAD, with D3's dispersion, relaxed 32 placings, and has a work of separation of 2.55 J/m² for this one", "SrBi₂Ta₂O₉ ends, before relaxing and in one cell of its face, in O₂, Bi₂ at 1.3 Å, O₂ at 2.3 Å"], "other_endings": [], "bonding": "shortest distance across 1.80 Å (Al–O, the film's atom first); contacts within 1.17 times their covalent radii and 0.7 Å of both atoms' shortest: Al–O 13.1 per nm² at 1.80–1.83 Å, Al–Bi 6.6 per nm² at 2.78–2.87 Å", "structure": {"cell_A": [[5.518, 0.0, 0.0], [0.0, 5.533, 0.0], [0.0, 0.0, 50.4]], "symbols": "O O Bi Bi O O Ta Ta O O O O Sr Sr O O O O O O Ta Ta O O Bi Bi O O O O Bi Bi O O Ta Ta O O O O Sr Sr O O O O Ta Ta O O O O Bi Bi O O Al Al Al Al Al Al Al Al Al Al Al Al Al Al Al Al Al Al Al Al Al Al Al Al", "substrate_atoms": 56, "positions_from_the_learned_potential_A": [[1.39, 0.34, 6.87], [4.15, 5.21, 6.87], [5.3, 0.95, 7.98], [2.54, 4.6, 7.97], [2.87, 0.78, 9.28], [0.11, 4.76, 9.28], [2.83, 1.35, 11.08], [0.07, 4.18, 11.08], [4.29, 2.71, 11.02], [1.53, 2.82, 11.02], [1.44, 0.04, 11.54], [4.2, 5.49, 11.54], [2.79, 4.14, 13.16], [0.03, 1.39, 13.16], [0.13, 3.92, 13.16], [2.89, 1.61, 13.16], [4.17, 5.45, 14.87], [1.41, 0.08, 14.87], [1.6, 2.88, 15.26], [4.36, 2.65, 15.26], [0.07, 4.16, 15.26], [2.83, 1.37, 15.26], [0.15, 4.5, 17.11], [2.91, 1.03, 17.11], [2.55, 4.32, 18.1], [5.3, 1.22, 18.1], [1.3, 2.82, 19.31], [4.06, 2.71, 19.31], [4.06, 5.48, 19.38], [1.3, 0.05, 19.38], [5.3, 3.98, 20.59], [2.55, 1.55, 20.59], [2.91, 3.8, 21.58], [0.15, 1.73, 21.58], [2.83, 4.14, 23.43], [0.07, 1.39, 23.43], [4.36, 5.42, 23.43], [1.6, 0.12, 23.43], [1.41, 2.85, 23.82], [4.17, 2.68, 23.82], [2.79, 1.37, 25.53], [0.03, 4.16, 25.53], [0.13, 1.16, 25.53], [2.89, 4.38, 25.53], [4.19, 2.71, 27.18], [1.43, 2.82, 27.26], [0.06, 1.37, 27.59], [2.82, 4.12, 27.58], [1.54, 0.05, 27.66], [4.33, 5.44, 27.58], [5.49, 1.82, 29.44], [3.07, 3.85, 29.48], [2.26, 0.53, 31.15], [5.11, 3.78, 30.17], [4.76, 2.84, 32.07], [1.97, 2.66, 32.09], [2.12, 4.16, 43.53], [0.74, 0.01, 41.48], [2.12, 4.16, 39.43], [0.73, 0.01, 37.38], [2.13, 4.11, 35.38], [0.75, 5.5, 33.51], [4.88, 4.16, 43.53], [3.5, 0.01, 41.48], [4.88, 4.16, 39.43], [3.49, 0.01, 37.39], [4.88, 4.12, 35.42], [3.58, 0.01, 33.54], [2.12, 1.39, 43.53], [0.74, 2.77, 41.48], [2.12, 1.39, 39.43], [0.75, 2.78, 37.43], [2.13, 1.41, 35.39], [0.61, 2.76, 33.27], [4.88, 1.39, 43.53], [3.5, 2.77, 41.48], [4.88, 1.39, 39.43], [3.5, 2.77, 37.42], [4.89, 1.44, 35.38], [3.36, 2.81, 33.2]], "relaxed_positions_A": [[1.39, 0.34, 6.87], [4.15, 5.21, 6.87], [5.3, 0.95, 7.98], [2.54, 4.6, 7.97], [2.87, 0.78, 9.28], [0.11, 4.76, 9.28], [2.83, 1.35, 11.08], [0.07, 4.18, 11.08], [4.29, 2.71, 11.02], [1.53, 2.82, 11.02], [1.44, 0.04, 11.54], [4.2, 5.49, 11.54], [2.79, 4.14, 13.16], [0.03, 1.39, 13.16], [0.13, 3.92, 13.16], [2.89, 1.61, 13.16], [4.17, 5.45, 14.87], [1.41, 0.08, 14.87], [1.6, 2.88, 15.26], [4.36, 2.65, 15.26], [0.07, 4.16, 15.26], [2.83, 1.37, 15.26], [0.15, 4.5, 17.11], [2.91, 1.03, 17.11], [2.55, 4.32, 18.1], [5.3, 1.22, 18.1], [1.3, 2.82, 19.31], [4.06, 2.71, 19.31], [4.06, 5.48, 19.38], [1.3, 0.05, 19.38], [5.3, 3.98, 20.59], [2.55, 1.55, 20.59], [2.91, 3.8, 21.58], [0.15, 1.73, 21.58], [2.83, 4.14, 23.43], [0.07, 1.39, 23.43], [4.36, 5.42, 23.43], [1.6, 0.12, 23.43], [1.41, 2.85, 23.82], [4.17, 2.68, 23.82], [2.79, 1.37, 25.53], [0.03, 4.16, 25.53], [0.13, 1.16, 25.53], [2.89, 4.38, 25.53], [4.2, 2.71, 27.17], [1.43, 2.81, 27.25], [0.06, 1.37, 27.62], [2.83, 4.12, 27.61], [1.54, 0.04, 27.66], [4.33, 5.44, 27.57], [5.49, 1.83, 29.44], [3.11, 3.82, 29.47], [2.26, 0.56, 31.17], [5.13, 3.77, 30.24], [4.71, 2.82, 32.1], [1.92, 2.72, 32.08], [2.11, 4.14, 43.61], [0.73, -0.01, 41.55], [2.11, 4.14, 39.51], [0.72, -0.0, 37.44], [2.12, 4.12, 35.4], [0.76, 5.49, 33.54], [4.87, 4.14, 43.61], [3.49, -0.01, 41.55], [4.87, 4.14, 39.51], [3.48, -0.01, 37.45], [4.87, 4.11, 35.41], [3.56, 0.04, 33.57], [2.11, 1.37, 43.61], [0.73, 2.76, 41.55], [2.11, 1.38, 39.51], [0.74, 2.76, 37.48], [2.11, 1.42, 35.41], [0.57, 2.71, 33.28], [4.87, 1.37, 43.61], [3.49, 2.76, 41.55], [4.87, 1.38, 39.51], [3.49, 2.76, 37.47], [4.87, 1.43, 35.4], [3.31, 2.85, 33.23]], "largest_force_eV_per_A": 0.033}, "notes_on_the_results": {"known_limit": "An outer plane is only partly filled on SrBi₂Ta₂O₉(100) (which keeps O₂ of a plane of O₄). Such a face's bare levels may be far from a real surface's, and so may the line-up where the crystals hardly bond. The crystals have begun to react or mix, which the values include, where atoms have lost at least half of their shortest bonds to their own crystal and are bonded to the other: 1 Bi of SrBi₂Ta₂O₉ (from O to Al) and 2 O of SrBi₂Ta₂O₉ (from Bi to Al). Against measurements of liquid metals on crystals with a gap, this method's works of separation did worse than predicting no change. They are those of ideal, clean faces, and can be many times the measured ones, above all on diamond, SiC and nitrides. Our DFT code often warns that a k-mesh, which is shifted off Γ, lacks the crystal's symmetry. For 107 bulk crystals with that warning, the HSE06 gaps were within 0.1 eV of VASP's. Its effect on the slabs is untested. ", "warnings": ["The Fermi level has reached r²SCAN's own conduction band, whose carriers hold it back, so the barriers are less sure. The edges are read just behind the relaxed atoms.", "The joined cell has rearranged, moving an atom of Bi in SrBi₂Ta₂O₉ by 1.2 Å, and another search could end elsewhere."]}, "run_times": ["structure search with the learned potential PET-MAD and D3 (80 atoms): 209 s on 16 vCPUs (AMD EPYC).", "r²SCAN+rVV10 potentials and edges of a bulk crystal in our DFT code (28 atoms): 16 s on 16 vCPUs (AMD EPYC).", "HSE06 band edges of a bulk crystal in our DFT code (28 atoms): 33 s on 60 vCPUs (AMD EPYC).", "r²SCAN+rVV10 relaxation of a slab in our DFT code, 3 runs (24 to 80 atoms): 14 to 519 s each on 16 vCPUs (AMD EPYC, Intel Xeon).", "r²SCAN+rVV10 single point of a slab in our DFT code, 3 runs (24 to 80 atoms): 31 to 160 s each on 16 vCPUs (Intel Xeon)."]}